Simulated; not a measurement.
{"material": "P6₃/m Ti₃Se₄(10-10) on P-4m2 InGaAs₂(100) [zincblende (110)]", "family": "metals on semiconductors and insulators", "design": {"substrate": "InGaAs2", "film": "Ti3Se4", "fit": 1}, "method": "One abrupt interface between two stoichiometric slabs in vacuum, at 0 K, with the film strained to the substrate. Indices are on the axes of each space group's standard setting. Each crystal was relaxed beforehand in r²SCAN+rVV10 in VASP. The learned potential PET-MAD ranked its faces and endings, and with D3 chose the arrangement, and but for magnetic metals and some other magnets set the film's thinning and inner displacements and each slab's far face, which DFT holds as they are. r²SCAN+rVV10 in our DFT code (PAW, 480 eV, dipole correction) relaxed up to 6 Å on each side of the interface, and the same atoms of each slab alone, for up to three pairs of endings. The values are those of the pair with the highest work of separation less the cost of its two cuts, which is the potential's less what the bare slabs gain in DFT. Band edges are those of the unstrained bulk crystals in HSE06, plus any spin–orbit shift from r²SCAN in VASP, lined up by the atoms' potentials in each slab's middle, and followed to the interface along any field there.", "check_against_measurements": {"summary": "The barriers were compared with published measurements on 249 pairs, whatever face was measured and with a pair's two barriers related by its measured gap, and were 0.45 eV off for electrons and 0.53 for holes (root mean square), with the largest misses on wide gaps. Their differences between two substrates under one metal beat predicting none, though for electrons only narrowly without the gaps of over 5 eV, but those between two metals on one substrate didn't: they were 0.44 eV off against 0.38, though 70% of those measured at 0.2 eV or more had the right sign. The works were compared with those of 62 pairs, mostly from liquid drops on ceramics or glass and then raised by 28% (the median by which the solid metals' calculated surface energies exceed their liquids' measured surface tensions), and were 0.76 J/m² too high on average, most of all on nitrides, SiC and diamond, and their differences were worse than predicting none (1.04 against 0.54 J/m²). The dipole is unchecked. Where two metals' barriers were calculated to differ by 0.65 eV or more, the measured difference was typically a third of that, so a ranking of metals is the calculation's, and may not hold in real contacts. The 25 electron barriers that were calculated at 0.6 eV or less, with 1.5 eV or more for holes, were 0.5 eV too low on average. About a fifth of the library was added after this comparison: most of its magnets, ordered alloys and semimetals, every crystal of over 24 atoms, and those with Pr, Nd or a noble gas. Eleven electron barriers with those metals, seven of them Cr's, were then 0.77 eV off, or 0.43 without Cr on BN, which was 2.2 eV too low. Three more were stopped unfinished.", "properties": {"electron barrier": {"bar": "missed, with an error in a change of substrate of 0.63 eV, against a bar of 0.40 and 1.31 for predicting no change", "least_change_taken_as_resolved": "0.65 eV"}, "hole barrier": {"bar": "missed, with an error in a change of substrate of 0.80 eV, against a bar of 0.40 and 1.71 for predicting no change", "least_change_taken_as_resolved": "0.8 eV"}}, "failed": {"a barrier's change between two metals on one substrate": "an error of 0.44 eV, against a bar of 0.40 and 0.38 for predicting no change", "work of separation": "an error in a change of 1.04 J/m², against a bar of 0.45 and 0.54 for predicting no change"}}, "known_limit": "Against measurements of liquid metals on crystals with a gap, this method's works of separation did worse than predicting no change. They are those of ideal, clean faces, and can be many times the measured ones, above all on diamond, SiC and nitrides.", "warnings": ["Under this face, InGaAs₂'s ordered cell has planes with unlike shares of In and Ga, where a random alloy's are alike. So its bare levels and the values belong to this ordering and ending, and needn't be the alloy's.", "InGaAs₂ is a small ordered cell, which stands for a crystal whose mixed atoms are usually disordered. Its gap and band edges may differ from a random one's by a few tenths of an eV.", "Nothing tests how far the two crystals would react in time, or whether this interface could be grown. Other faces, endings or oxygen contents can give very different values."], "substrate": {"formula": "InGaAs2", "space_group": "P-4m2", "lattice_lengths_A": [4.129, 4.129, 5.929], "face": "(100)", "cells_in_the_ending": 1, "outer_planes_before_relaxing": "InAs, GaAs at 2.1 Å", "on_the_relaxed_bare_face": "each element's outermost atom lies at a depth of 0.0 Å for As, 0.6 Å for In and 2.2 Å for Ga", "hse06_gap_eV": 0.56, "r2scan_rvv10_gap_without_spin_orbit_coupling_eV": 0.33, "spin_orbit_coupling_included": true, "bare_ionisation_energy_eV": 4.94, "bare_electron_affinity_eV": 4.38}, "film": {"formula": "Ti3Se4", "space_group": "P6_3/m", "lattice_lengths_A": [9.857, 9.857, 3.568], "face": "(10-10)", "cells_in_the_ending": 1, "outer_planes_before_relaxing": "Ti, Se at 0.7 Å, Se at 1.5 Å, Ti at 2.2 Å", "on_the_relaxed_bare_face": "each element's outermost atom lies at a depth of 0.0 Å for Ti and 0.3 Å for Se", "note": "The lattice lengths are the unstrained crystal's, and the bare levels the strained film's.", "bare_work_function_eV": 3.67}, "fit": "2 cells of Ti₃Se₄(10-10) on 3 of InGaAs₂(100), with [0001] along [011], in 73.4 Å² and 128 atoms; the film is strained by +3.4% and +1.0% in the plane and −1.5% along its normal", "values": {"electron_barrier_eV": 0.28, "hole_barrier_eV": 0.28, "work_of_separation_J_per_m2": 0.96, "shortest_distance_across_A": 2.38, "interface_dipole_eV": -0.99}, "standard_errors": {"work_of_separation_J_per_m2": 0.01, "electron_barrier_eV": 0.16, "hole_barrier_eV": 0.16, "interface_dipole_eV": 0.04, "shortest_distance_across_A": 0.06}, "definitions": {"electron_barrier_eV": "The substrate's conduction edge less the Fermi level.", "hole_barrier_eV": "The Fermi level less the substrate's valence edge.", "work_of_separation_J_per_m2": "The energy to part the interface into two relaxed slabs, with the film still strained.", "shortest_distance_across_A": "The shortest distance between an atom of the substrate and one of the film.", "interface_dipole_eV": "How far joining raises the film's levels against the substrate's, from where a common vacuum level puts them.", "standard_errors": "Rough allowances for tied endings, a field in a slab, charge in r²SCAN's bands or a semimetal's gap on the k-mesh. They aren't statistical, and leave out the method's own error."}, "search": ["the learned potential PET-MAD, with D3's dispersion, relaxed 96 placings of 6 pairs of endings, and has a work of separation of 0.99 J/m² for this one", "InGaAs₂ ends, before relaxing and in one cell of its face, in InAs, GaAs at 2.1 Å", "Ti₃Se₄ ends, before relaxing and in one cell of its face, in Ti, Se at 0.7 Å, Se at 1.5 Å, Ti at 2.2 Å", "InGaAs₂'s indices are on its ordered cell's axes, and its (100) is the (110) face of its parent zincblende"], "other_endings": ["in the same DFT with InGaAs₂ ending in GaAs, InAs at 2.1 Å, which ranks 0.03 J/m² behind: electron barrier −0.05 eV, hole barrier 0.60 eV, dipole −0.91 eV and work of separation 0.93 J/m², with a bare ionisation energy of 5.18 eV for InGaAs₂ and Ti–As nearest across (its joined cell's furthest atom, of Ga, moved 0.74 Å; less sure, for charge in r²SCAN's own bands and a negative barrier)", "in the same DFT with Ti₃Se₄ ending in Se₂, TiSe at 0.4 Å, Ti₂ at 1.7 Å, TiSe₂ at 3.0 Å, which ranks 0.60 J/m² behind: electron barrier 0.09 eV, hole barrier 0.47 eV, dipole +0.23 eV and work of separation 0.37 J/m², with a bare work function of 4.69 eV for Ti₃Se₄ and Ti–As nearest across (its joined cell's furthest atom, of In, moved 0.54 Å; less sure, for charge in r²SCAN's own bands)", "another pair of endings ties with the first, in this ranking or in the potential's alone, so its values could have come first"], "bonding": "shortest distance across 2.38 Å (Ti–As, the film's atom first); contacts within 1.17 times their covalent radii and 0.7 Å of both atoms' shortest: Ti–As 4.1 per nm² at 2.38–2.95 Å, Ti–In 4.1 per nm² at 2.84–3.10 Å", "structure": {"cell_A": [[4.129, 5.929, 0.0], [-8.257, 5.929, 0.0], [0.0, 0.0, 53.76]], "symbols": "Ga As In As Ga As In As Ga As In As Ga As In As Ga As In As Ga As In As Ga As In As Ga As In As Ga As In As Ga As In As Ga As In As Ga As In As Ga As In As Ga As In As Ga As In As Ga As In As Ga As In As Ga As In As Se Se Se Ti Ti Ti Ti Se Se Se Ti Se Se Ti Se Se Se Ti Ti Ti Ti Se Se Se Ti Se Se Ti Se Se Se Ti Ti Ti Ti Se Se Se Ti Se Se Ti Se Se Se Ti Ti Ti Ti Se Se Se Ti Se Se Ti", "substrate_atoms": 72, "positions_from_the_learned_potential_A": [[-2.07, 8.5, 7.56], [-4.13, 7.4, 6.79], [-4.13, 5.96, 9.03], [-2.07, 10.27, 9.22], [-2.06, 8.87, 11.27], [-4.13, 7.49, 11.2], [-4.13, 5.93, 13.3], [-2.06, 10.26, 13.3], [-2.06, 8.89, 15.37], [-4.13, 7.53, 15.37], [-4.13, 5.93, 17.43], [-2.06, 10.26, 17.43], [-2.06, 8.89, 19.49], [-4.13, 7.53, 19.49], [-4.13, 5.93, 21.56], [-2.06, 10.26, 21.56], [-2.06, 8.89, 23.62], [-4.13, 7.53, 23.62], [-4.11, 5.96, 25.72], [-2.05, 10.31, 25.65], [-2.0, 9.0, 27.74], [-4.11, 7.67, 27.71], [-4.1, 6.3, 29.94], [-5.93, 4.29, 29.89], [-6.2, 8.5, 7.56], [-0.0, 1.47, 6.79], [0.0, 0.03, 9.03], [2.06, 4.35, 9.22], [-6.19, 8.87, 11.27], [0.0, 1.56, 11.2], [0.0, 0.0, 13.3], [2.06, 4.33, 13.3], [2.06, 2.96, 15.37], [0.0, 1.6, 15.37], [0.0, 0.0, 17.43], [2.06, 4.33, 17.43], [2.06, 2.96, 19.49], [0.0, 1.6, 19.49], [0.0, 0.0, 21.56], [2.06, 4.33, 21.56], [2.06, 2.96, 23.62], [0.0, 1.6, 23.62], [-0.01, 0.03, 25.72], [2.05, 4.33, 25.66], [2.05, 3.05, 27.76], [0.03, 1.55, 27.89], [-4.16, 11.34, 29.59], [1.92, 4.11, 29.95], [-2.07, 2.57, 7.56], [-0.0, 7.4, 6.79], [0.0, 5.96, 9.03], [-2.07, 4.35, 9.22], [-2.06, 2.94, 11.27], [0.0, 7.49, 11.2], [-0.0, 5.93, 13.3], [-2.06, 4.33, 13.3], [-2.06, 2.96, 15.37], [0.0, 7.53, 15.37], [-0.0, 5.93, 17.43], [-2.06, 4.33, 17.43], [-2.06, 2.96, 19.49], [0.0, 7.53, 19.49], [-0.0, 5.93, 21.56], [-2.06, 4.33, 21.56], [-2.06, 2.96, 23.62], [0.0, 7.53, 23.62], [-0.01, 5.9, 25.66], [-2.07, 4.3, 25.7], [-2.1, 2.84, 27.69], [-0.05, 7.48, 27.73], [0.02, 5.99, 29.92], [-2.39, 4.04, 29.83], [-2.05, 10.01, 46.97], [-2.59, 3.71, 46.88], [0.33, 1.65, 46.6], [1.95, 7.14, 46.23], [-5.9, 6.11, 45.45], [-0.46, 8.85, 45.36], [-0.15, 1.96, 44.09], [1.43, 7.47, 43.86], [-3.73, 11.21, 43.95], [-4.32, 4.96, 43.79], [-6.12, 6.26, 42.28], [0.13, 1.75, 41.53], [-2.24, 10.15, 40.75], [-4.24, 11.57, 40.01], [2.17, 6.96, 38.61], [-6.7, 6.68, 38.3], [-3.65, 4.49, 38.21], [-2.04, 9.98, 38.14], [-1.65, 3.05, 37.06], [3.68, 5.88, 36.85], [-4.22, 4.86, 35.77], [-2.6, 10.36, 35.66], [0.45, 8.19, 35.63], [-0.17, 1.95, 35.29], [-2.01, 3.24, 33.95], [-4.02, 4.66, 33.15], [1.82, 7.24, 32.29], [-0.11, 8.72, 31.53], [-4.11, 7.05, 46.97], [-0.52, 6.68, 46.88], [2.39, 4.61, 46.6], [-0.11, 4.17, 46.23], [-3.84, 9.07, 45.45], [-2.52, 5.89, 45.36], [1.92, 4.92, 44.09], [-0.63, 4.51, 43.86], [-5.8, 8.25, 43.95], [-2.26, 7.92, 43.79], [-4.05, 9.23, 42.28], [2.19, 4.72, 41.53], [-4.3, 7.19, 40.75], [-6.31, 8.61, 40.01], [0.11, 4.0, 38.61], [-4.64, 9.64, 38.3], [-1.58, 7.45, 38.21], [-4.1, 7.02, 38.14], [0.4, 6.0, 37.06], [1.61, 2.92, 36.83], [-2.14, 7.83, 35.75], [-4.66, 7.39, 35.66], [-1.62, 5.24, 35.61], [1.91, 4.94, 35.29], [0.11, 6.29, 33.93], [-1.88, 7.68, 33.07], [-0.13, 4.19, 32.59], [-2.09, 5.46, 31.79]], "relaxed_positions_A": [[-2.07, 8.5, 7.56], [-4.13, 7.4, 6.79], [-4.13, 5.96, 9.03], [-2.07, 10.27, 9.22], [-2.06, 8.87, 11.27], [-4.13, 7.49, 11.2], [-4.13, 5.93, 13.3], [-2.06, 10.26, 13.3], [-2.06, 8.89, 15.37], [-4.13, 7.53, 15.37], [-4.13, 5.93, 17.43], [-2.06, 10.26, 17.43], [-2.06, 8.89, 19.49], [-4.13, 7.53, 19.49], [-4.13, 5.93, 21.56], [-2.06, 10.26, 21.56], [-2.06, 8.89, 23.62], [-4.13, 7.53, 23.62], [-4.11, 5.96, 25.73], [-2.05, 10.29, 25.66], [-2.0, 8.98, 27.74], [-4.11, 7.65, 27.74], [-4.2, 6.25, 29.95], [-5.97, 4.22, 29.91], [-6.2, 8.5, 7.56], [-0.0, 1.47, 6.79], [0.0, 0.03, 9.03], [2.06, 4.35, 9.22], [-6.19, 8.87, 11.27], [0.0, 1.56, 11.2], [0.0, 0.0, 13.3], [2.06, 4.33, 13.3], [2.06, 2.96, 15.37], [0.0, 1.6, 15.37], [0.0, 0.0, 17.43], [2.06, 4.33, 17.43], [2.06, 2.96, 19.49], [0.0, 1.6, 19.49], [0.0, 0.0, 21.56], [2.06, 4.33, 21.56], [2.06, 2.96, 23.62], [0.0, 1.6, 23.62], [-0.0, 0.03, 25.72], [2.07, 4.33, 25.66], [2.07, 3.06, 27.75], [0.04, 1.56, 27.88], [-4.16, 11.36, 29.57], [1.95, 4.1, 29.95], [-2.07, 2.57, 7.56], [-0.0, 7.4, 6.79], [0.0, 5.96, 9.03], [-2.07, 4.35, 9.22], [-2.06, 2.94, 11.27], [0.0, 7.49, 11.2], [0.0, 5.93, 13.3], [-2.06, 4.33, 13.3], [-2.06, 2.96, 15.37], [0.0, 7.53, 15.37], [0.0, 5.93, 17.43], [-2.06, 4.33, 17.43], [-2.06, 2.96, 19.49], [0.0, 7.53, 19.49], [0.0, 5.93, 21.56], [-2.06, 4.33, 21.56], [-2.06, 2.96, 23.62], [0.0, 7.53, 23.62], [0.01, 5.91, 25.67], [-2.06, 4.32, 25.68], [-2.07, 2.88, 27.66], [-0.01, 7.5, 27.73], [0.08, 5.98, 29.9], [-2.32, 4.09, 29.8], [-2.09, 10.01, 47.0], [-2.63, 3.71, 46.92], [0.28, 1.65, 46.63], [1.91, 7.14, 46.26], [-5.95, 6.11, 45.49], [-0.5, 8.85, 45.39], [-0.19, 1.96, 44.12], [1.39, 7.47, 43.89], [-3.78, 11.21, 43.99], [-4.37, 4.96, 43.82], [-6.16, 6.26, 42.31], [0.09, 1.75, 41.56], [-2.28, 10.15, 40.78], [-4.29, 11.58, 40.04], [2.13, 6.97, 38.64], [-6.74, 6.68, 38.34], [-3.69, 4.49, 38.25], [-2.08, 9.98, 38.17], [-1.71, 3.06, 37.09], [3.67, 5.86, 36.89], [-4.22, 4.81, 35.78], [-2.62, 10.34, 35.7], [0.43, 8.17, 35.64], [-0.21, 1.95, 35.33], [-2.02, 3.23, 33.97], [-4.02, 4.63, 33.13], [1.8, 7.23, 32.29], [-0.16, 8.62, 31.49], [-4.16, 7.05, 47.0], [-0.57, 6.68, 46.92], [2.35, 4.62, 46.63], [-0.16, 4.17, 46.26], [-3.88, 9.07, 45.49], [-2.57, 5.89, 45.39], [1.87, 4.92, 44.12], [-0.68, 4.51, 43.89], [-5.84, 8.25, 43.99], [-2.3, 7.92, 43.82], [-4.1, 9.23, 42.31], [2.15, 4.72, 41.56], [-4.34, 7.19, 40.78], [-6.35, 8.61, 40.04], [0.07, 4.0, 38.64], [-4.68, 9.64, 38.34], [-1.62, 7.45, 38.25], [-4.14, 7.02, 38.17], [0.35, 6.01, 37.09], [1.6, 2.9, 36.87], [-2.13, 7.81, 35.77], [-4.66, 7.37, 35.7], [-1.65, 5.23, 35.62], [1.88, 4.95, 35.33], [0.1, 6.26, 33.95], [-1.89, 7.67, 33.07], [-0.17, 4.17, 32.6], [-2.09, 5.51, 31.7]], "largest_force_eV_per_A": 0.037}, "run_times": ["structure search with the learned potential PET-MAD and D3 (128 atoms): 288 s on 16 vCPUs (AMD EPYC).", "r²SCAN+rVV10 potentials and edges of a bulk crystal in our DFT code (4 atoms): 6 s on 16 vCPUs (AMD EPYC).", "HSE06 band edges of a bulk crystal in our DFT code (4 atoms): 7 s on 16 vCPUs (AMD EPYC).", "r²SCAN+rVV10 relaxation of a slab in our DFT code, 7 runs (56 to 128 atoms): 72 to 452 s each on 16 vCPUs (AMD EPYC, Intel Xeon).", "r²SCAN+rVV10 single point of a slab in our DFT code, 3 runs (128 atoms): 192 to 332 s each on 60 vCPUs (AMD EPYC, Intel Xeon).", "r²SCAN+rVV10 single point of a slab in our DFT code, 4 runs (56 to 72 atoms): 92 to 242 s each on 16 vCPUs (AMD EPYC, Intel Xeon)."]}